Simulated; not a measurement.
{"property": "ideal shear strength", "host": "GaN", "host_structure": "wurtzite", "load": "shear on (1 0 -1 0) along [-1 2 -1 0]", "guest": "Zn on 1 of 8 Ga sites", "cell": "Ga7ZnN8", "series": ["The ideal strength of wurtzite GaN in shear on (1 0 -1 0) along [-1 2 -1 0], with a guest on 1 of 8 Ga sites", "The ideal strength of wurtzite GaN in shear on (1 0 -1 0) along [-1 2 -1 0], by its share of Zn on Ga sites"], "definition": "The crystal's (1 0 -1 0) planes, whose normal is z, are sheared evenly towards [-1 2 -1 0], which is x, with its atoms and the other five stresses relaxed. The guests form an ordered, neutral superlattice, whether or not so much would dissolve. Its planes of guests can set the peak, so a random solution's strength may be quite different. The ideal strength is the first peak of the true stress against the engineering strain, along a path that keeps the cell's periodicity and the symmetry that the load leaves. It is an upper bound for a crystal with no defects, and real ones usually fail far below it.", "method": "r²SCAN, PBEsol and RPBE each relaxed the crystal and followed its own path, in VASP 6.6.1 (a patched build), in a cell of 16 atoms with 576 k-points and Gaussian smearing of 0.1 eV. All values are from plane waves to 600 eV and the PAW datasets Ga_h, Zn_GW and N_GW_new. Stresses were corrected for the basis's Pulay stress. An optimiser of ours relaxed whatever the load's symmetry leaves free, until what was left should change the stress by about 1% or 0.02 GPa, though a point, even the peak, can be some 6% high where the crystal is about to give way. The highest point was then nudged, within that symmetry, and relaxed again more tightly. A fall of under 2% or 0.1 GPa isn't counted as a peak. The peak is the highest calculated point, so its strain can be off by half a step, and its stress can be about 2% low. HSE06 is a single point at r²SCAN's peak, on 18 k-points. Its stress is the slope of its energy along that path, with r²SCAN's change to the finer mesh added, so it only estimates its own peak. The runs had no spin, and at the highest stress a start from parallel moments found no lower state. With no load, the cell was also relaxed from a shake, which found nothing over 0.015 eV lower. It was then relaxed with each unlike bond of the guest pulled open by 1 Å, which found nothing over 0.01 eV lower. The pure host's path, on its own usual k-mesh, was tested near its highest stress, and further back if it was unstable there. The test took the phonons by finite displacements (Phonopy), at the 8 wavevectors of a supercell of 32 atoms with 64 k-points, and long waves in every direction from the elastic constants under that stress. It misses instabilities at other wavevectors, and any that has healed by that strain. Wavevectors are in the conventional cell's reciprocal vectors. Gaps are those on the k-mesh. There is no spin–orbit coupling, zero-point motion or temperature.", "known_errors": "Values of this sort haven't been checked against measurements. In a sample of cases, a finer k-mesh with less smearing moved most peaks by under 1%, but several metals' by up to 7%. Where a curve pauses, the mesh can also decide whether that pause counts as the first peak, and so change the value severalfold. Single points in a second code, our DFT code, on the same structures gave most peak stresses within 2%, and all over 1 GPa within 6%. Where PBEsol's peak was estimated in the same way as HSE06's, as a test, it missed that functional's own by 1% at the median, but by over 10% in a few cases. With free carriers the first slope is less certain than the peak. On the finer mesh with less smearing it rose by 6% with B in Si, though it didn't move with Si in AlN.", "peak_stress_GPa": {"r2SCAN": 18.2, "PBEsol": 16.9, "RPBE": 16.4, "HSE06": 18.2}, "agreement": "The methods span 1.8 GPa, or 10% of their mean size.", "strain_at_the_peak_percent": {"r2SCAN": 28.0, "PBEsol": 28.0, "RPBE": 28.0}, "how_the_path_ends": {"r2SCAN, PBEsol and RPBE": "The stress passes through a smooth peak."}, "earlier_instability": "Whether a distortion that the path forbids sets in earlier wasn't tested. In r²SCAN, in the pure host, no tested phonon or long wave is clearly unstable at a strain of 24.5%, where the stress is 98% of its highest.", "pure_host_peak_stress_on_the_same_k_points_GPa": {"r2SCAN": 20.7, "PBEsol": 19.2, "RPBE": 18.6}, "change_from_the_pure_host_percent": {"r2SCAN": -12.3, "PBEsol": -11.9, "RPBE": -12.0}, "agreement_on_the_change": "The methods agree on the sign. They span 0.4 percentage points, or 3% of their mean size.", "unstrained_crystal": {"space_group": "P3m1 (156)", "conventional_cell_to_which_the_indices_refer_as_a_mean_over_the_supercell": {"r2SCAN": {"a_ang": 3.187, "c_ang": 5.221, "gamma": 120.0}, "PBEsol": {"a_ang": 3.183, "c_ang": 5.219, "gamma": 120.0}, "RPBE": {"a_ang": 3.247, "c_ang": 5.317, "gamma": 120.0}}, "volume_that_the_guest_adds_good_to_about_1_r2SCAN_ang3": 1.0, "structure_r2SCAN": {"cell_ang": [[0.0, 5.221, 0.0], [-3.187, 0.0, 5.519], [6.373, 0.0, 0.0]], "atoms_ang": ["Ga 0.003 2.620 1.838", "N 1.593 2.020 0.920", "N -0.039 4.558 1.863", "Ga 4.780 0.002 0.922", "Ga 3.184 2.620 1.838", "N 4.780 1.957 0.918", "N 3.226 4.558 1.863", "Ga -0.002 0.002 3.678", "Ga -1.593 2.620 4.603", "N 0.002 1.957 3.681", "N -1.593 4.558 4.554", "Ga 3.189 0.002 3.678", "Ga 1.593 2.606 4.600", "N 3.185 1.957 3.681", "N 1.593 4.570 4.600", "Zn 1.593 0.025 0.920"]}}, "path_r2SCAN": {"columns": ["strain_percent", "stress_GPa", "energy_meV_per_atom", "volume_change_percent", "strain_along_z_percent", "the_Ga–N_bond_that_stretches_most_ang", "gap_eV"], "rows": ["0.0 | 0.0 | 0.0 | 0.0 | 0.0 | 1.934 | 0.0", "1.4 | 1.19 | 0.6 | 0.0 | 0.0 | 1.937 | 0.0", "3.5 | 3.02 | 3.8 | 0.0 | 0.0 | 1.942 | 0.0", "7.0 | 6.11 | 15.2 | -0.1 | 0.2 | 1.951 | 0.0", "10.5 | 9.1 | 34.4 | -0.3 | 0.5 | 1.961 | 0.0", "14.0 | 12.0 | 61.1 | -0.6 | 0.8 | 1.971 | 0.0", "17.5 | 14.5 | 94.8 | -0.9 | 1.2 | 1.984 | 0.0", "21.0 | 16.5 | 134.3 | -1.3 | 1.8 | 1.995 | 0.0", "24.5 | 17.8 | 178.2 | -1.9 | 2.3 | 2.008 | 0.0", "27.0 | 18.2 | 211.6 | -2.4 | 2.7 | 2.015 | 0.0", "28.0 | 18.2 | 224.7 | -2.6 | 2.9 | 2.018 | 0.0", "29.8 | 17.7 | 248.2 | -3.1 | 3.2 | 2.015 | 0.0"]}, "path_PBEsol_strain_percent_and_stress_GPa": "0.0 0.0; 1.4 1.15; 3.5 2.87; 7.0 5.75; 10.5 8.59; 14.0 11.3; 17.5 13.6; 21.0 15.5; 24.5 16.7; 26.8 16.9; 28.0 16.9; 29.8 16.4", "path_RPBE_strain_percent_and_stress_GPa": "0.0 0.0; 1.4 1.1; 3.5 2.74; 7.0 5.48; 10.5 8.19; 14.0 10.7; 17.5 13.0; 21.0 14.7; 24.5 15.9; 28.0 16.4; 29.8 16.3", "at_the_highest_stress_r2SCAN": {"space_group": "P1 (1)", "stresses_xx_yy_zz_yz_xz_xy_GPa_tension_positive": [-0.01, 0.0, 0.0, 0.0, 18.2, -0.01], "bonds_in_the_cell_with_their_lengths_unstrained_and_here_ang": ["1 Ga–N: 1.93 to 2.02", "1 Ga–N: 1.93 to 2.01", "1 Ga–N: 1.95 to 2.03", "1 Zn–N: 2.01 to 2.09", "1 Ga–N: 1.93 to 2.00", "2 Ga–N: 1.95 to 2.02", "1 Ga–N: 1.93 to 1.99", "15 more sets", "1 Ga–N: 1.93 to 1.91", "2 Ga–N: 1.96 to 1.93", "1 Ga–N: 1.95 to 1.92"], "structure": {"cell_ang": [[0.01, 5.167, 0.0], [-1.502, -0.005, 5.679], [6.095, 0.0, 0.0]], "atoms_ang": ["Ga 0.500 2.578 1.892", "N 1.970 2.012 0.813", "N 0.372 4.503 1.987", "Ga 4.875 0.001 0.941", "Ga 3.524 2.594 1.936", "N 4.987 1.936 0.860", "N 3.472 4.517 2.062", "Ga 1.079 0.002 3.752", "Ga -0.295 2.583 4.745", "N 1.172 1.938 3.667", "N -0.419 4.513 4.762", "Ga 4.106 -0.011 3.777", "Ga 2.742 2.579 4.777", "N 4.200 1.930 3.709", "N 2.640 4.521 4.863", "Zn 1.888 0.017 0.888"]}}, "gaps_there_on_HSE06's_mesh_eV": {"HSE06": 0.0, "r2SCAN": 0.0}, "run_times": ["r²SCAN relaxation of the crystal, in VASP, 2 runs (4 atoms): 76 to 266 s each on 16 vCPUs (AMD EPYC).", "r²SCAN relaxations of the crystal with its guest, in VASP (16 atoms): 1,774 s on 32 vCPUs (AMD EPYC).", "r²SCAN relaxation of the crystal, in VASP, 2 runs (16 atoms): 5,145 to 10,553 s each on 32 vCPUs (AMD EPYC).", "r²SCAN relaxations along the path, in VASP, 13 runs (16 atoms): 1,319 to 12,209 s each on 32 vCPUs (AMD EPYC, Intel Xeon).", "r²SCAN relaxations along the path, in VASP, 5 runs (4 atoms): 1,262 to 1,467 s each on 16 vCPUs (AMD EPYC).", "r²SCAN phonons and stiffness of the unstrained crystal, in VASP (32 atoms): 2,977 s on 32 vCPUs (AMD EPYC).", "r²SCAN phonons and stiffness of the strained crystal, in VASP (32 atoms): 3,511 s on 32 vCPUs (Intel Xeon).", "r²SCAN single point at the peak, and a trial of moments, in VASP (16 atoms): 4,097 s on 32 vCPUs (AMD EPYC).", "HSE06 single point at the peak, in VASP (16 atoms): 2,152 s on 32 vCPUs (Intel Xeon).", "r²SCAN single point at the peak, in VASP (16 atoms): 107 s on 32 vCPUs (AMD EPYC).", "PBEsol relaxation of the crystal, in VASP (16 atoms): 278 s on 32 vCPUs (AMD EPYC).", "PBEsol relaxations along the path, in VASP, 4 runs (16 atoms): 1,327 to 4,355 s each on 32 vCPUs (AMD EPYC, Intel Xeon).", "PBEsol relaxation of the crystal, in VASP (4 atoms): 56 s on 16 vCPUs (Intel Xeon).", "PBEsol relaxations along the path, in VASP (4 atoms): 1,203 s on 16 vCPUs (AMD EPYC).", "RPBE relaxation of the crystal, in VASP (16 atoms): 369 s on 32 vCPUs (Intel Xeon).", "RPBE relaxations along the path, in VASP, 5 runs (16 atoms): 1,296 to 3,335 s each on 32 vCPUs (AMD EPYC, Intel Xeon).", "RPBE relaxation of the crystal, in VASP (4 atoms): 56 s on 16 vCPUs (AMD EPYC).", "RPBE relaxations along the path, in VASP (4 atoms): 1,207 s on 16 vCPUs (Intel Xeon)."]}